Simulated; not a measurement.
{"property": "nucleation of a metal on a surface: a small cluster, flat against heaped", "metal": "Ru", "atoms": 4, "substrate": "α-cristobalite SiO₂(101) with 4.9 single silanols per nm²", "series": ["Ru clusters on α-cristobalite SiO₂(101) with 4.9 single silanols per nm², by the number of atoms", "Clusters of 4 atoms on α-cristobalite SiO₂(101) with 4.9 single silanols per nm², by the metal", "Clusters of 4 Ru atoms, by the substrate"], "slab": "The slab was cut from the bulk crystal, with two sheets of tetrahedra. Its lowest layers are held at the bulk's places, and their cut bonds are capped with H. Its top was annealed with the learned potential PET-MAD-S 1.6, and r²SCAN+rVV10 then chose among several forms. Its cell has 112 atoms.", "method": "Plane-wave PAW DFT, with a dipole correction, a 2×2 k-mesh and 0.03 eV of Gaussian smearing, from which the energies are extrapolated to none. r²SCAN+rVV10 (cutoff 570 eV) chose the structures. PBEsol (510 eV) and rev-vdW-DF2 (510 eV) relaxed those again wherever they give a value, with no wider search. All are on r²SCAN+rVV10's lattice. HSE06+D3(BJ) (510 eV) gives single points on r²SCAN+rVV10's structures. In the DFT code each final energy had a search for lower electronic states with collinear spins, which doesn't try every magnetic order. There is no spin–orbit, zero-point or thermal term, and no vibrations were calculated. The free atom is in each method's lowest state, which needn't be the real atom's.", "search": "The learned potentials PET-MAD-S v1.6.0 and PET-OMat-S v1.0.0 (with D3) and a third one relaxed 486 random, grown and altered starts, and any that split or came within 4.3 Å of its periodic image was dropped. r²SCAN+rVV10 at 450 eV on a 1×1 k-mesh shifted off Γ began to relax 21 of their low structures, and went on with 9, of which 5 had the full settings. A potential also chose some of the relaxations' steps, but every structure here ends on DFT's own forces (at most 0.06 eV/Å, or 0.08 in the other relaxed methods).", "definitions": "A cluster is heaped if an atom sits on top of others, or stands over 1.2 Å above one and clearly further from the slab, so an upright one counts. Any other is called flat, and can be tilted, puckered or even three-dimensional. Either may be a saddle. One under which a bond of the slab has parted counts apart, as reacted. Reactions, alloying and defects weren't searched for. But for their difference, the energies are of the lower of flat and heaped, and a positive binding is a gain.", "known_errors": "This method missed our own marks against measurements. In r²SCAN+rVV10, dimers' binding on metals had a median error of 47% (0.09 eV; always guessing the measured median gives 34%), too strong in 6 of 14, with the right sign in 10 of 11 changes over 0.1 eV. Lone atoms' binding, nearly all on metals, had a median error of 26% (0.53 eV; always guessing the measured median gives 15%), too strong in 21 of 26, with the right sign in 48 of 62 changes over 0.1 eV. Whether the flat cluster of six is the lower gave the observed wetting in 50 of 59 pairs, and wrongly said 'wets' in 9 and 'does not wet' in 0, while guessing that metals alone are wetted gets 50. No nitride, silica or passivated face was among these. A search of twice the effort from another seed, on 25 random pairs of this sort, ended over 0.1 eV lower for 8 of 129 structures and as much higher for 1 (by at most 1.2 eV, or 11% of that one's binding against free atoms). It found 6 forms that the first hadn't, and missed 3. With a denser mesh (and a metal one layer thicker) or a wider sheet, the binding per atom of 12 clusters of four against free atoms moved by at most 0.09 eV (2%). Heaped less flat moved by at most 0.11 eV (10% of its mean size), but for one case whose new search missed the lowest heap, by 2.0 eV.", "doubts": ["Some of these results are doubtful; see the notes after them."], "note": "Its flat form's atoms differ in height by 1.1 Å, so that form isn't a level layer.", "energies_eV": {"heaped less flat, for the whole cluster (positive if flat is lower)": {"r²SCAN+rVV10": -0.31, "PBEsol": -0.05, "rev-vdW-DF2": -0.44, "HSE06+D3(BJ)": -0.36}, "binding per atom, against lone adatoms": {"r²SCAN+rVV10": 2.32, "PBEsol": 2.78, "rev-vdW-DF2": 2.78, "HSE06+D3(BJ)": 1.99}, "binding of the last atom, against a lone adatom": {"r²SCAN+rVV10": 3.38, "PBEsol": 4.48, "rev-vdW-DF2": 4.43}, "energy per atom over the bulk metal": {"r²SCAN+rVV10": 3.59, "PBEsol": 3.74, "rev-vdW-DF2": 3.51}, "binding per atom, against free atoms": {"r²SCAN+rVV10": 3.08, "PBEsol": 4.03, "rev-vdW-DF2": 3.65, "HSE06+D3(BJ)": 2.49}, "binding against two clusters, of 2 and 2 atoms": {"r²SCAN+rVV10": 4.18, "PBEsol": 5.14, "rev-vdW-DF2": 4.8, "HSE06+D3(BJ)": 3.48}}, "agreement_on_the_sign": {"heaped less flat, for the whole cluster (positive if flat is lower)": "too close to tell, as a value is within 0.05 eV of zero", "binding per atom, against lone adatoms": "all 4 methods agree"}, "reacted_over_the_lowest_intact_in_r²SCAN+rVV10_eV": -0.86, "structures_in_r²SCAN+rVV10": {"surface_cell_ang": [[12.86, 0.0], [-2.05, 12.69]], "flat": {"shape": "planar", "raised_atoms": 0, "distances_between_neighbours_ang": [2.23, 2.24, 2.25, 2.27, 3.17, 3.18], "each_atom's_nearest_in_the_slab_ang": ["O 2.23", "H 3.09", "O 2.54", "O 2.32"], "heights_over_the_clean_slab's_highest_atom_but_H_ang": [1.51, 1.97, 0.84, 1.18], "largest_move_of_a_slab_atom_but_H_ang": 0.68, "bader_charge_e": 0.1, "atoms'_Hirshfeld_moments_muB": [-1.1, -1.3, 1.3, 1.1], "moment_of_the_cell_muB": 0.0, "highest_filled_and_lowest_empty_level_on_the_mesh_from_the_vacuum_eV": [-3.81, -2.84], "binding_within_the_cluster_lifted_off_and_frozen_eV": 10.31, "binding_of_that_frozen_cluster_to_the_slab_eV": 1.71, "distance_to_its_periodic_image_ang": 10.1, "atoms_from_its_middle_ang": ["Ru -0.39 -1.54 0.14", "Ru 1.43 -0.33 0.59", "Ru -1.46 0.35 -0.54", "Ru 0.42 1.52 -0.19"], "nearest_slab_atoms_ang": ["O -0.59 -3.21 -1.31", "O 1.44 3.00 -1.66", "O -3.90 0.27 -1.22", "H 2.37 3.09 -1.38", "Si -0.39 -2.35 -2.71", "H -4.23 -0.62 -1.09", "O -2.80 1.99 -2.70", "H -0.53 -4.18 -1.34", "H 3.97 -0.25 -1.16", "O -1.71 -1.52 -3.12", "O 0.94 -1.47 -2.79", "Si 1.25 2.35 -3.18"]}, "heaped": {"shape": "planar", "raised_atoms": 2, "distances_between_neighbours_ang": [2.2, 2.22, 2.28, 2.28, 3.15, 3.2], "each_atom's_nearest_in_the_slab_ang": ["H 2.48", "O 2.24", "O 2.38", "H 2.84, H 2.89"], "heights_over_the_clean_slab's_highest_atom_but_H_ang": [2.42, 1.05, 0.78, 2.68], "largest_move_of_a_slab_atom_but_H_ang": 0.36, "bader_charge_e": 0.13, "atoms'_Hirshfeld_moments_muB": [-1.5, 1.4, 1.1, -1.0], "moment_of_the_cell_muB": 0.0, "highest_filled_and_lowest_empty_level_on_the_mesh_from_the_vacuum_eV": [-4.14, -3.12], "binding_within_the_cluster_lifted_off_and_frozen_eV": 10.35, "binding_of_that_frozen_cluster_to_the_slab_eV": 1.98, "distance_to_its_periodic_image_ang": 10.3, "atoms_from_its_middle_ang": ["Ru -1.36 0.46 0.69", "Ru 1.37 -0.47 -0.68", "Ru -0.77 -0.99 -0.96", "Ru 0.76 1.00 0.95"], "nearest_slab_atoms_ang": ["O 3.08 -1.10 -1.99", "O -1.24 -2.06 -3.03", "H -0.84 1.81 -1.32", "H 2.08 1.96 -1.37", "H 4.00 -0.94 -1.71", "Si -0.17 -1.32 -4.05", "O -0.07 0.26 -3.79"]}, "reacted": {"shape": "three-dimensional", "distances_between_neighbours_ang": [2.3, 2.32, 2.32, 2.35, 2.51, 2.6], "each_atom's_nearest_in_the_slab_ang": ["H 2.72", "O 1.94", "H 1.79, O 2.29", "H 1.78, O 2.24"], "heights_over_the_clean_slab's_highest_atom_but_H_ang": [3.41, 1.51, 1.49, 1.41], "slab_bonds_parted": {"H–O": 1}, "largest_move_of_a_slab_atom_but_H_ang": 0.6, "bader_charge_e": 0.84, "atoms'_Hirshfeld_moments_muB": [2.0, 0.9, 0.6, 0.5], "moment_of_the_cell_muB": 4.0, "highest_filled_and_lowest_empty_level_on_the_mesh_from_the_vacuum_eV": [-3.86, -3.11], "distance_to_its_periodic_image_ang": 10.6, "atoms_from_its_middle_ang": ["Ru -0.21 -0.30 1.46", "Ru 0.87 1.11 -0.45", "Ru -1.32 0.36 -0.46", "Ru 0.65 -1.18 -0.55"], "nearest_slab_atoms_ang": ["H -1.08 -1.36 -0.89", "O 1.81 2.24 -1.72", "O 2.05 -1.88 -2.15", "O -2.21 1.51 -2.24", "H -1.87 2.40 -2.08", "H 2.97 -1.62 -1.95", "Si 1.87 2.76 -3.21"]}}, "states_in_HSE06+D3(BJ)": {"flat": {"moment_of_the_cell_muB": 0.0, "highest_filled_and_lowest_empty_level_on_the_mesh_from_the_vacuum_eV": [-4.08, -2.51]}, "heaped": {"moment_of_the_cell_muB": 0.0, "highest_filled_and_lowest_empty_level_on_the_mesh_from_the_vacuum_eV": [-4.51, -2.73]}, "clean slab": {"band_edges_from_the_vacuum_on_a_2x2_mesh_through_Gamma_eV": [-9.17, -1.4]}, "D3's_part_of_heaped_less_flat_which_can_jump_with_coordination_eV": 0.14}, "lone_adatom": {"binding_against_the_free_atom_eV": {"r²SCAN+rVV10": 0.76, "PBEsol": 1.25, "rev-vdW-DF2": 0.87, "HSE06+D3(BJ)": 0.5}, "in_r²SCAN+rVV10": {"each_atom's_nearest_in_the_slab_ang": ["H 2.09, O 2.15, O 2.22"], "heights_over_the_clean_slab's_highest_atom_but_H_ang": [0.31], "largest_move_of_a_slab_atom_but_H_ang": 0.51, "bader_charge_e": 0.16, "atoms'_Hirshfeld_moments_muB": [1.9], "moment_of_the_cell_muB": 2.0, "highest_filled_and_lowest_empty_level_on_the_mesh_from_the_vacuum_eV": [-3.61, -1.99]}}, "free_atom's_unpaired_electrons": {"r²SCAN+rVV10": 4.0, "PBEsol": 4.0, "rev-vdW-DF2": 4.0, "HSE06+D3(BJ)": 4.0}, "bulk_metal_cohesive_energy_eV": {"r²SCAN+rVV10": 6.67, "PBEsol": 7.77, "rev-vdW-DF2": 7.16}, "clean_slab_in_r²SCAN+rVV10": {"band_edges_from_the_vacuum_on_a_2x2_mesh_through_Gamma_eV": [-8.31, -1.59]}, "other_runs": "Those of the lone adatom, the clean slab and the other references are in this pair's record of two atoms, and each smaller cluster's in its own.", "notes_on_the_results": {"doubts": ["Under the lone adatom, a slab atom over 4.5 Å away moved by 1.4 Å, so its energy may include a change of the surface itself.", "Under the heaped cluster of 3, a slab atom over 4.5 Å away moved by 1.4 Å, so its energy may include a change of the surface itself.", "With 1, 2, 3 and 4 Ru a reacted structure lies lower in r²SCAN+rVV10, so the intact ones that the energies use are only metastable."]}, "run_times": ["relaxations with a learned potential, and not DFT, 5 runs (116 atoms): 1 to 30 s each on one shared H100.", "search for a cluster's structures on the learned potential PET-MAD-S v1.6.0 (116 atoms): 1,127 s on 8 vCPUs (Intel Xeon).", "search for a cluster's structures on the learned potential PET-OMat-S v1.0.0 (116 atoms): 1,720 s on 8 vCPUs (AMD EPYC).", "r²SCAN+rVV10 points of a first look at a cluster, in the DFT code, 10 runs (116 atoms): 389 to 640 s each on 8 vCPUs (AMD EPYC, Intel Xeon).", "r²SCAN+rVV10 points of a first look at a cluster (first steps chosen on PET-OMat-S v1.0.0, corrected to them), in the DFT code, 4 runs (116 atoms): 440 to 861 s each on 8 vCPUs (AMD EPYC).", "r²SCAN+rVV10 points of a first look at a cluster (first steps chosen on PET-MAD-S v1.6.0, corrected to them), in the DFT code, 7 runs (116 atoms): 355 to 564 s each on 8 vCPUs (AMD EPYC, Intel Xeon).", "r²SCAN+rVV10 points that relax a cluster, in the DFT code, 6 runs (116 atoms): 204 to 845 s each on 8 vCPUs (AMD EPYC).", "r²SCAN+rVV10 points that relax a cluster (first steps chosen on PET-MAD-S v1.6.0, corrected to them), in the DFT code, 3 runs (116 atoms): 300 to 443 s each on 8 vCPUs (AMD EPYC).", "r²SCAN+rVV10 points that relax a cluster, with the search for lower states, in the DFT code, 4 runs (116 atoms): 942 to 2,208 s each on 16 vCPUs (AMD EPYC).", "r²SCAN+rVV10 points that relax a cluster, with the search for lower states (first steps chosen on PET-MAD-S v1.6.0, corrected to them), in the DFT code (116 atoms): 1,389 s on 16 vCPUs (AMD EPYC).", "PBEsol points that relax a cluster, with the search for lower states, in the DFT code, 3 runs (116 atoms): 398 to 1,218 s each on 16 vCPUs (AMD EPYC).", "rev-vdW-DF2 points that relax a cluster, with the search for lower states, in the DFT code, 2 runs (116 atoms): 515 to 996 s each on 16 vCPUs (AMD EPYC).", "HSE06+D3(BJ) single point of a cluster on its slab, with the search for lower states, in the DFT code, 2 runs (116 atoms): 175 to 229 s each on one H100.", "r²SCAN+rVV10 single points of a cluster lifted off its slab, with the search for lower states, in the DFT code, 2 runs (4 atoms): 482 to 1,050 s each on 8 vCPUs (AMD EPYC, Intel Xeon)."]}